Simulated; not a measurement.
{"material": "amorphous Si₁₉Ga₁₄Ge₇Se₆₀", "family": "chalcogenide glasses", "design": {"Ge": 7, "As": 0, "Sb": 0, "Si": 19, "Ga": 14, "chalcogens": {"Se": 100}}, "nominal_atomic_percent": {"Si": 19, "Ga": 14, "Ge": 7, "Se": 60.0}, "method": "One small cell of this glass, which a learned potential quenched from the melt. r²SCAN-D3 in the DFT code relaxed the atoms without spin, in a cell whose volume the potential had set, and HSE06 was run on the result. A gap lies between a cell's highest filled and lowest empty levels at Γ. The gap without tail states leaves about four orbitals per hundred atoms out of each band. The formation energy is from the elements' crystals, with no correction. The quench is many orders of magnitude faster than any real melt's, and the glass has no hydrogen or pores, so a deposited film may be denser or lighter. This composition may crystallise or unmix when it is really melted. In tests r²SCAN-D3 lowered the potential's resting cells by 20 to 75 meV/atom, so the potential's structures are approximate.", "check_against_measurements": "None of these values has been checked against measurements.", "atoms_in_the_cell": {"Ga": 10, "Ge": 6, "Se": 47, "Si": 15}, "shows_crystalline_order": false, "formation_energy_ev_per_atom": -0.4, "r2scan_gap_ev": 1.51, "r2scan_gap_without_tail_states_ev": 2.274, "hse06_gap_ev": 1.936, "hse06_gap_without_tail_states_ev": 2.777, "relaxation": {"converged": true, "steps": 12, "energy_change_ev": -2.176, "largest_force_left_ev_per_angstrom": 0.034}, "structure_from_the_learned_potential": {"cubic_cell_side_angstrom": 13.167, "positions_angstrom": {"Ga": [[7.463, 5.74, 11.697], [4.417, 10.699, 5.943], [12.326, 9.803, 0.469], [1.369, 9.397, 7.313], [12.98, 8.854, 9.917], [9.902, 1.09, 6.308], [1.764, 10.114, 4.264], [3.514, 9.555, 10.617], [11.124, 1.043, 9.641], [11.945, 4.463, 5.499]], "Ge": [[8.899, 3.517, 3.058], [9.257, 8.165, 10.436], [9.476, 0.001, 1.027], [7.191, 7.554, 5.949], [7.847, 1.163, 2.709], [8.561, 3.485, 9.159]], "Se": [[6.181, 9.429, 0.645], [12.685, 10.797, 11.404], [0.223, 4.55, 3.553], [0.182, 0.343, 9.111], [5.976, 9.497, 10.324], [10.849, 0.941, 12.089], [2.125, 11.464, 6.365], [6.198, 2.144, 5.936], [3.656, 4.704, 5.491], [4.852, 8.425, 6.834], [5.973, 11.854, 7.302], [1.961, 3.584, 10.928], [9.678, 3.384, 5.513], [8.076, 6.179, 9.414], [0.396, 10.945, 2.41], [9.086, 0.558, 8.482], [7.367, 9.086, 4.008], [11.109, 3.57, 9.697], [4.781, 1.558, 11.519], [10.104, 10.586, 1.311], [10.775, 8.767, 4.256], [11.164, 6.367, 6.794], [5.093, 6.038, 12.076], [11.358, 4.366, 0.258], [8.029, 3.281, 11.766], [2.421, 1.416, 4.12], [8.59, 12.827, 4.629], [2.737, 8.813, 12.768], [3.224, 1.546, 7.996], [2.045, 8.086, 9.219], [5.554, 0.604, 2.068], [0.446, 3.287, 6.808], [12.683, 7.483, 0.801], [8.407, 9.165, 7.473], [11.564, 6.892, 10.417], [4.268, 7.099, 2.466], [3.146, 3.53, 1.165], [1.373, 0.414, 12.97], [3.055, 11.843, 10.061], [8.975, 7.255, 12.992], [12.137, 9.773, 7.682], [4.114, 10.718, 3.497], [12.053, 0.12, 5.884], [11.311, 0.981, 2.338], [6.907, 4.92, 3.473], [1.223, 7.932, 5.307], [5.168, 4.347, 8.946]], "Si": [[4.531, 3.169, 7.099], [2.81, 2.151, 12.504], [1.098, 12.511, 10.936], [6.306, 9.756, 8.1], [4.127, 2.236, 2.783], [4.635, 7.788, 0.303], [10.318, 3.144, 11.827], [11.125, 6.527, 12.665], [5.482, 8.994, 2.77], [5.362, 3.504, 4.306], [12.162, 8.195, 5.969], [1.658, 3.447, 4.909], [10.858, 12.763, 4.064], [11.421, 10.689, 3.215], [3.781, 2.752, 9.861]]}}, "structure_relaxed_by_dft": {"cubic_cell_side_angstrom": 13.167, "positions_angstrom": {"Ga": [[7.554, 5.724, 11.743], [4.505, 10.718, 6.008], [12.103, 9.927, 0.259], [1.606, 9.315, 7.362], [12.894, 8.852, 9.835], [9.963, 1.064, 6.278], [1.193, 10.783, 4.639], [3.519, 9.462, 10.8], [11.339, 1.147, 9.562], [12.013, 4.37, 5.565]], "Ge": [[8.93, 3.422, 3.086], [8.824, 8.335, 10.082], [9.266, 12.976, 0.82], [7.229, 7.511, 6.065], [7.93, 1.02, 2.736], [8.53, 3.36, 8.967]], "Se": [[6.205, 9.379, 0.841], [12.438, 10.864, 11.195], [0.17, 4.336, 3.543], [0.324, 0.254, 9.074], [5.948, 9.513, 10.412], [11.083, 1.141, 11.929], [2.431, 11.461, 6.952], [6.233, 2.37, 5.913], [3.582, 4.633, 5.42], [4.93, 8.451, 6.98], [6.103, 11.91, 7.317], [1.789, 3.593, 10.972], [9.72, 3.378, 5.595], [7.893, 6.181, 9.422], [0.309, 10.879, 1.934], [9.241, 0.599, 8.525], [7.415, 9.018, 4.128], [11.066, 3.664, 9.342], [4.704, 1.724, 11.535], [9.918, 10.414, 1.349], [10.98, 8.709, 4.182], [11.186, 6.349, 6.685], [5.257, 5.84, 12.381], [11.681, 4.49, 12.975], [8.188, 3.281, 11.658], [2.507, 1.261, 4.276], [8.683, 12.753, 4.73], [2.795, 8.505, 12.839], [3.36, 1.575, 8.032], [1.985, 8.057, 9.375], [5.552, 0.568, 2.035], [0.525, 3.291, 6.937], [12.574, 7.631, 0.567], [8.491, 9.24, 7.647], [11.283, 7.117, 10.193], [4.193, 7.147, 2.655], [2.966, 3.399, 1.273], [1.291, 0.413, 13.028], [3.15, 11.782, 10.456], [8.928, 7.082, 13.165], [12.281, 9.801, 7.595], [4.063, 10.723, 3.688], [12.126, 0.175, 5.71], [11.094, 0.907, 2.142], [6.904, 4.925, 3.257], [1.355, 7.925, 5.403], [4.887, 4.577, 8.921]], "Si": [[4.531, 3.245, 7.111], [2.691, 2.168, 12.531], [1.089, 12.462, 10.996], [6.332, 9.858, 8.202], [4.126, 2.116, 2.816], [4.736, 7.662, 0.469], [10.483, 3.25, 11.55], [11.031, 6.636, 12.486], [5.467, 9.021, 2.985], [5.379, 3.583, 4.144], [12.307, 8.129, 5.932], [1.567, 3.254, 4.947], [10.901, 12.714, 3.938], [11.504, 10.649, 3.065], [3.661, 2.89, 9.886]]}}, "run_times": ["a learned potential's quench at 0.5 K/ps in LAMMPS, 4 melts to a run, 4 runs (400 atoms): 5,948 to 6,018 s each on 4 vCPUs (AMD EPYC).", "a learned potential's quench of 6 small cells in LAMMPS (82 atoms): 525 s on 4 vCPUs (AMD EPYC).", "r²SCAN-D3 relaxation, 6 runs (76 to 82 atoms): 85 to 558 s each on 16 vCPUs (AMD EPYC).", "r²SCAN-D3 single point, 6 runs (76 to 82 atoms): 11 to 19 s each on 16 vCPUs (AMD EPYC, Intel Xeon).", "HSE06 single point, 6 runs (76 to 82 atoms): 27 to 45 s each on 16 vCPUs (AMD EPYC, Intel Xeon)."]}